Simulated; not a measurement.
{"formula": "Mo3PtGaN", "space_group": "P2_13", "property": "plasma frequency and Fermi velocity", "method": {"name": "r²SCAN", "program": "The DFT code and BoltzTraP2 26.3.1", "known_error": "In our tests on 28 metals, its plasma frequencies missed the measured ones by 13% in the median and were mostly too high, most of all in the magnets Fe and FeSn, at 1.7 and 2.6 times the measured."}, "notes": ["BoltzTraP2 interpolated the bands from 680 irreducible k-points. The sums over the Fermi surface are at 300 K, without spin–orbit coupling. The plasma frequency is Drude's, unscreened. All electrons are taken to have one mean free path λ, which isn't calculated. Correlations that make electrons heavier are left out."], "values": {"plasma_frequency_eV": 1.17, "rms_fermi_velocity_1e5_m_per_s": 1.21, "resistivity_times_mean_free_path_1e-16_ohm_m2": 47.3}, "structure": {"cell": {"a": 6.834}, "sites": [["Mo", "12b", 0.0328, 0.1201, 0.8], ["Pt", "4a", 0.5687, 0.5687, 0.5687], ["Ga", "4a", 0.1808, 0.1808, 0.1808], ["N", "4a", 0.8675, 0.8675, 0.8675]], "relaxed_in": "r²SCAN", "starting_structure": "a guess, made by putting other elements into another crystal's structure, and relaxing or resizing it with learned potentials"}, "ground_state": {"method": "r²SCAN", "program": "dft", "energy_above_hull_meV_per_atom": 0, "magnetic_order": "none"}, "notes_on_the_results": {"notes": ["On their own k-mesh, these sums have 0.47 states per eV and atom at the Fermi level."]}, "run_times": {"this_property": ["r²SCAN single point with band energies, 9 runs (24 atoms, 128 k-points): from 19 s (bands at 22 k-points) to 3.7 min (bands at 680 k-points) on 16 vCPUs, summing to 13 min.", "BoltzTraP2, band interpolation and Boltzmann transport, 5 runs (24 atoms, 9 bands): from 2 s (22 irreducible k-points) to 8 s (680 irreducible k-points) on 4 vCPUs (Intel Xeon), summing to 19 s.", "Together these used 3.5 vCPU-hours."]}}